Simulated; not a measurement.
{"series": "Guests on Sb's site in Al2SbAs (P-4m2)", "what_changes": "the guest", "about": "These values are gathered from the members' own records, and the series may have further members that aren't given here. A pair of members is compared in the methods that have both. The methods disagree on it if two put it in opposite orders, each by more than any stated margin, and it's otherwise too close to tell if one is within that margin. Signs are counted likewise. A percentage is null where the mean size is within the margin. Agreement between methods doesn't show that they're right.", "quantities": [{"quantity": "the donor level, at which it stops being positive, in eV below the conduction-band bottom", "methods_and_checks": ["Each member is one guest atom in a supercell at one k-point, corrected for the cell's size, and usually by a larger cell in r²SCAN, which in narrow gaps has four. With VASP its structures were searched for in PBEsol and relaxed in r²SCAN, with rVV10 where that is named. The hybrids HSE06 and DD-RSH-CAM, in our DFT code, start mainly from those and from each other's, and r²SCAN's levels are set against HSE06's band edges, so the three aren't independent. Spin–orbit coupling is left out. Where an element has several sites, members may be on different ones. A value that isn't settled is left out, and the members' own records have further doubts. On 104 measured levels r²SCAN was 14% of the gap off on average, which passed our mark. It missed on 3d metals on a site and in Ge. On 105 measured levels HSE06 was 13% of the gap off on average, which passed our mark. It missed on 3d metals on a site, on interstitials and in Ge. On 98 measured levels DD-RSH-CAM was 16% of the gap off on average, which passed our mark. It missed on 3d metals on a site, on interstitials, in Ge, on single acceptors, on interstitial hydrogen and on 3d metals. The tests of the method as it's run here weren't blind: the calculation, and our rules for which values count, were refined after results on those cases had been seen, though nothing was fitted to them. In earlier blind tests against measurement, all three passed our mark on hydrogen and missed it on single donors, and r²SCAN passed it on 3d metals and missed it on single acceptors. A level in the gap is never negative, so the tally of signs says nothing here."], "members": [{"member": "H", "note": "It is (+2/0) in each method.", "r²SCAN+rVV10": 1.1, "HSE06": 1.08, "DD-RSH-CAM": 1.15}, {"member": "B", "note": "None is counted, though there may be one, in each method. It has no larger supercell."}, {"member": "C", "note": "None was found in each method."}, {"member": "N", "note": "None was found in each method."}, {"member": "O", "note": "It is (+1/−1) in each method.", "r²SCAN+rVV10": 0.82, "HSE06": 0.8, "DD-RSH-CAM": 0.87}, {"member": "F", "note": "It is (+2/0) in each method.", "r²SCAN+rVV10": 1.14, "HSE06": 1.11, "DD-RSH-CAM": 1.18}, {"member": "Si", "note": "None was found in each method."}, {"member": "P", "note": "None was found in each method."}, {"member": "S", "note": "A hydrogen-like model gives it in each method.", "r²SCAN+rVV10": 0.02, "HSE06": 0.02, "DD-RSH-CAM": 0.02}, {"member": "Cl", "note": "It is (+2/0) in each method.", "r²SCAN+rVV10": 0.75, "HSE06": 0.74, "DD-RSH-CAM": 0.81}, {"member": "Ge", "note": "None was found in each method. It has no larger supercell."}, {"member": "Se", "note": "A hydrogen-like model gives it in each method.", "r²SCAN+rVV10": 0.02, "HSE06": 0.02, "DD-RSH-CAM": 0.02}, {"member": "Br", "note": "It is (+2/0) in each method.", "r²SCAN+rVV10": 0.52, "HSE06": 0.52, "DD-RSH-CAM": 0.59}, {"member": "Sn", "note": "It has no larger supercell.", "r²SCAN+rVV10": 1.21, "HSE06": 1.27, "DD-RSH-CAM": 1.28}, {"member": "Te", "note": "A hydrogen-like model gives it in each method.", "r²SCAN+rVV10": 0.02, "HSE06": 0.02, "DD-RSH-CAM": 0.02}, {"member": "I", "note": "It is (+2/0) in HSE06 and DD-RSH-CAM.", "r²SCAN+rVV10": 0.14, "HSE06": 0.2, "DD-RSH-CAM": 0.26}, {"member": "Bi", "note": "None was found in r²SCAN+rVV10 and HSE06. None is counted, though there may be one, in DD-RSH-CAM."}], "agreement": {"margin": 0.05, "all methods": {"on_each_member's_sign": {"agree": 7, "disagree": 0, "too_close_to_tell": 3}, "on_each_pair's_order": {"agree": 41, "disagree": 0, "too_close_to_tell": 4}}, "HSE06 against r²SCAN+rVV10": {"on_each_member's_sign": {"agree": 7, "disagree": 0, "too_close_to_tell": 3}, "on_each_pair's_order": {"agree": 41, "disagree": 0, "too_close_to_tell": 4}, "mean_difference": 0.004, "mean_absolute_difference_as_percent_of_the_mean_size": 3.5, "mean_absolute_difference_in_changes_between_members_as_percent_of_their_mean_size": 5.7}, "DD-RSH-CAM against r²SCAN+rVV10": {"on_each_member's_sign": {"agree": 7, "disagree": 0, "too_close_to_tell": 3}, "on_each_pair's_order": {"agree": 41, "disagree": 0, "too_close_to_tell": 4}, "mean_difference": 0.046, "mean_absolute_difference_as_percent_of_the_mean_size": 8.0, "mean_absolute_difference_in_changes_between_members_as_percent_of_their_mean_size": 7.6}}}, {"quantity": "the acceptor level, at which it turns negative, in eV above the valence-band top", "methods_and_checks": ["Each member is one guest atom in a supercell at one k-point, corrected for the cell's size, and usually by a larger cell in r²SCAN, which in narrow gaps has four. With VASP its structures were searched for in PBEsol and relaxed in r²SCAN, with rVV10 where that is named. The hybrids HSE06 and DD-RSH-CAM, in our DFT code, start mainly from those and from each other's, and r²SCAN's levels are set against HSE06's band edges, so the three aren't independent. Spin–orbit coupling is left out. Where an element has several sites, members may be on different ones. A value that isn't settled is left out, and the members' own records have further doubts. On 104 measured levels r²SCAN was 14% of the gap off on average, which passed our mark. It missed on 3d metals on a site and in Ge. On 105 measured levels HSE06 was 13% of the gap off on average, which passed our mark. It missed on 3d metals on a site, on interstitials and in Ge. On 98 measured levels DD-RSH-CAM was 16% of the gap off on average, which passed our mark. It missed on 3d metals on a site, on interstitials, in Ge, on single acceptors, on interstitial hydrogen and on 3d metals. The tests of the method as it's run here weren't blind: the calculation, and our rules for which values count, were refined after results on those cases had been seen, though nothing was fitted to them. In earlier blind tests against measurement, all three passed our mark on hydrogen and missed it on single donors, and r²SCAN passed it on 3d metals and missed it on single acceptors. A level in the gap is never negative, so the tally of signs says nothing here."], "members": [{"member": "H", "note": "None was found in each method."}, {"member": "B", "note": "A spread carrier makes it less sure in HSE06 and DD-RSH-CAM. It isn't settled in r²SCAN+rVV10. It has no larger supercell.", "HSE06": 0.0, "DD-RSH-CAM": 0.09}, {"member": "C", "note": "A hydrogen-like model gives it in each method.", "r²SCAN+rVV10": 0.05, "HSE06": 0.05, "DD-RSH-CAM": 0.05}, {"member": "N", "note": "None was found in each method."}, {"member": "O", "note": "It is (+1/−1) in each method.", "r²SCAN+rVV10": 0.52, "HSE06": 0.54, "DD-RSH-CAM": 0.55}, {"member": "F", "note": "None was found in each method."}, {"member": "Si", "note": "It is probably shallower than is given in r²SCAN+rVV10. A spread carrier makes it less sure in HSE06 and DD-RSH-CAM.", "r²SCAN+rVV10": 0.11, "HSE06": 0.23, "DD-RSH-CAM": 0.3}, {"member": "P", "note": "None was found in each method."}, {"member": "S", "note": "None was found in each method."}, {"member": "Cl", "note": "None is counted, though there may be one, in each method."}, {"member": "Ge", "note": "It has no larger supercell.", "r²SCAN+rVV10": 0.34, "HSE06": 0.22, "DD-RSH-CAM": 0.29}, {"member": "Se", "note": "None was found in each method."}, {"member": "Br", "note": "None is counted, though there may be one, in each method."}, {"member": "Sn", "note": "It has no larger supercell.", "r²SCAN+rVV10": 0.63, "HSE06": 0.53, "DD-RSH-CAM": 0.59}, {"member": "Te", "note": "None was found in each method."}, {"member": "I", "note": "None is counted, though there may be one, in each method."}, {"member": "Bi", "note": "None was found in r²SCAN+rVV10 and HSE06. None is counted, though there may be one, in DD-RSH-CAM."}], "agreement": {"margin": 0.05, "all methods": {"on_each_member's_sign": {"agree": 4, "disagree": 0, "too_close_to_tell": 2}, "on_each_pair's_order": {"agree": 12, "disagree": 0, "too_close_to_tell": 3}}, "DD-RSH-CAM against HSE06": {"on_each_member's_sign": {"agree": 4, "disagree": 0, "too_close_to_tell": 2}, "on_each_pair's_order": {"agree": 12, "disagree": 0, "too_close_to_tell": 3}, "mean_difference": 0.05, "mean_absolute_difference_as_percent_of_the_mean_size": 19.1, "mean_absolute_difference_in_changes_between_members_as_percent_of_their_mean_size": 15.4}, "r²SCAN+rVV10 against HSE06": {"on_each_member's_sign": {"agree": 4, "disagree": 0, "too_close_to_tell": 1}, "on_each_pair's_order": {"agree": 8, "disagree": 0, "too_close_to_tell": 2}, "mean_difference": 0.016, "mean_absolute_difference_as_percent_of_the_mean_size": 22.9, "mean_absolute_difference_in_changes_between_members_as_percent_of_their_mean_size": 46.5}}}, {"quantity": "formation energy from the elements at 0 K, with the Fermi level in mid-gap, in eV", "methods_and_checks": ["The guest comes from its element at 0 K, and any atom that it replaces returns to its own, so no compound limits their chemical potentials. The Fermi level is in the middle of HSE06's gap, and each method has its own lowest charge there. The elements have r²SCAN's structures and magnetic orders in each method, but for weak moments and moves worth under 0.05 eV, and any change that r²SCAN found in a larger supercell is added in each. Unless it's noted otherwise, the r²SCAN and rev-vdW-DF2 values are VASP's, shifted by our DFT code's difference from it on single points in r²SCAN. The HSE06 value comes from the same code and supercells as its levels, with no dispersion forces. The rev-vdW-DF2 value comes from single points in VASP on r²SCAN's structures and spins, at each charge within 0.5 eV of the lowest in r²SCAN. HSE06's and rev-vdW-DF2's formation energies haven't been checked against measurements."], "members": [{"member": "H", "r²SCAN+rVV10": 2.26, "HSE06": 2.31, "rev-vdW-DF2": 1.67}, {"member": "B", "note": "It has no larger supercell.", "r²SCAN+rVV10": 2.54, "HSE06": 2.54, "rev-vdW-DF2": 1.96}, {"member": "C", "r²SCAN+rVV10": 1.35, "HSE06": 1.5, "rev-vdW-DF2": 0.84}, {"member": "N", "note": "The shift of VASP's values is 0.20 eV upwards.", "r²SCAN+rVV10": -0.37, "HSE06": 0.0, "rev-vdW-DF2": -0.88}, {"member": "O", "r²SCAN+rVV10": -2.39, "HSE06": -2.12, "rev-vdW-DF2": -2.82}, {"member": "F", "r²SCAN+rVV10": -2.65, "HSE06": -2.42, "rev-vdW-DF2": -2.97}, {"member": "Si", "r²SCAN+rVV10": 1.08, "HSE06": 1.05, "rev-vdW-DF2": 0.76}, {"member": "P", "r²SCAN+rVV10": -0.91, "HSE06": -0.87, "rev-vdW-DF2": -1.05}, {"member": "S", "r²SCAN+rVV10": -1.2, "HSE06": -1.06, "rev-vdW-DF2": -1.38}, {"member": "Cl", "r²SCAN+rVV10": -0.03, "HSE06": 0.27, "rev-vdW-DF2": -0.38}, {"member": "Ge", "note": "It has no larger supercell.", "r²SCAN+rVV10": 0.83, "HSE06": 0.85, "rev-vdW-DF2": 0.58}, {"member": "Se", "r²SCAN+rVV10": -1.07, "HSE06": -0.99, "rev-vdW-DF2": -1.12}, {"member": "Br", "r²SCAN+rVV10": 0.57, "HSE06": 0.69, "rev-vdW-DF2": 0.41}, {"member": "Sn", "note": "It has no larger supercell.", "r²SCAN+rVV10": 1.49, "HSE06": 1.5, "rev-vdW-DF2": 1.27}, {"member": "Te", "r²SCAN+rVV10": -0.43, "HSE06": -0.39, "rev-vdW-DF2": -0.4}, {"member": "I", "r²SCAN+rVV10": 1.04, "HSE06": 1.15, "rev-vdW-DF2": 0.93}, {"member": "Bi", "r²SCAN+rVV10": 0.65, "HSE06": 0.65, "rev-vdW-DF2": 0.61}], "agreement": {"margin": 0.1, "all methods": {"on_each_member's_sign": {"agree": 15, "disagree": 1, "too_close_to_tell": 1}, "on_each_pair's_order": {"agree": 126, "disagree": 1, "too_close_to_tell": 9}}, "HSE06 against r²SCAN+rVV10": {"on_each_member's_sign": {"agree": 15, "disagree": 0, "too_close_to_tell": 2}, "on_each_pair's_order": {"agree": 131, "disagree": 0, "too_close_to_tell": 5}, "mean_difference": 0.112, "mean_absolute_difference_as_percent_of_the_mean_size": 9.4, "mean_absolute_difference_in_changes_between_members_as_percent_of_their_mean_size": 7.7}, "rev-vdW-DF2 against r²SCAN+rVV10": {"on_each_member's_sign": {"agree": 16, "disagree": 0, "too_close_to_tell": 1}, "on_each_pair's_order": {"agree": 128, "disagree": 0, "too_close_to_tell": 8}, "mean_difference": -0.278, "mean_absolute_difference_as_percent_of_the_mean_size": 23.0, "mean_absolute_difference_in_changes_between_members_as_percent_of_their_mean_size": 13.3}}}, {"quantity": "its charge with the Fermi level in mid-gap", "methods_and_checks": ["Each member is one guest atom in a supercell at one k-point, corrected for the cell's size, and usually by a larger cell in r²SCAN, which in narrow gaps has four. With VASP its structures were searched for in PBEsol and relaxed in r²SCAN, with rVV10 where that is named. The hybrids HSE06 and DD-RSH-CAM, in our DFT code, start mainly from those and from each other's, and r²SCAN's levels are set against HSE06's band edges, so the three aren't independent. Spin–orbit coupling is left out. Where an element has several sites, members may be on different ones. A value that isn't settled is left out, and the members' own records have further doubts. On 104 measured levels r²SCAN was 14% of the gap off on average, which passed our mark. It missed on 3d metals on a site and in Ge. On 105 measured levels HSE06 was 13% of the gap off on average, which passed our mark. It missed on 3d metals on a site, on interstitials and in Ge. On 98 measured levels DD-RSH-CAM was 16% of the gap off on average, which passed our mark. It missed on 3d metals on a site, on interstitials, in Ge, on single acceptors, on interstitial hydrogen and on 3d metals. The tests of the method as it's run here weren't blind: the calculation, and our rules for which values count, were refined after results on those cases had been seen, though nothing was fitted to them. In earlier blind tests against measurement, all three passed our mark on hydrogen and missed it on single donors, and r²SCAN passed it on 3d metals and missed it on single acceptors. In the tallies, a charge of 0 or two equal charges count as too close to tell."], "members": [{"member": "H", "r²SCAN+rVV10": 0.0, "HSE06": 0.0, "DD-RSH-CAM": 0.0}, {"member": "B", "note": "It has no larger supercell.", "r²SCAN+rVV10": -2.0, "HSE06": -2.0, "DD-RSH-CAM": -2.0}, {"member": "C", "r²SCAN+rVV10": -1.0, "HSE06": -1.0, "DD-RSH-CAM": -1.0}, {"member": "N", "r²SCAN+rVV10": 0.0, "HSE06": 0.0, "DD-RSH-CAM": 0.0}, {"member": "O", "r²SCAN+rVV10": -1.0, "HSE06": -1.0, "DD-RSH-CAM": -1.0}, {"member": "F", "r²SCAN+rVV10": 0.0, "HSE06": 0.0, "DD-RSH-CAM": 0.0}, {"member": "Si", "r²SCAN+rVV10": -1.0, "HSE06": -1.0, "DD-RSH-CAM": -1.0}, {"member": "P", "r²SCAN+rVV10": 0.0, "HSE06": 0.0, "DD-RSH-CAM": 0.0}, {"member": "S", "r²SCAN+rVV10": 1.0, "HSE06": 1.0, "DD-RSH-CAM": 1.0}, {"member": "Cl", "r²SCAN+rVV10": 0.0, "HSE06": 0.0, "DD-RSH-CAM": 0.0}, {"member": "Ge", "note": "It has no larger supercell.", "r²SCAN+rVV10": -1.0, "HSE06": -1.0, "DD-RSH-CAM": -1.0}, {"member": "Se", "r²SCAN+rVV10": 1.0, "HSE06": 1.0, "DD-RSH-CAM": 1.0}, {"member": "Br", "r²SCAN+rVV10": 2.0, "HSE06": 2.0, "DD-RSH-CAM": 2.0}, {"member": "Sn", "note": "It has no larger supercell.", "r²SCAN+rVV10": -1.0, "HSE06": -1.0, "DD-RSH-CAM": -1.0}, {"member": "Te", "r²SCAN+rVV10": 1.0, "HSE06": 1.0, "DD-RSH-CAM": 1.0}, {"member": "I", "r²SCAN+rVV10": 2.0, "HSE06": 2.0, "DD-RSH-CAM": 2.0}, {"member": "Bi", "r²SCAN+rVV10": 0.0, "HSE06": 0.0, "DD-RSH-CAM": 0.0}], "agreement": {"all methods": {"on_each_member's_sign": {"agree": 11, "disagree": 0, "too_close_to_tell": 6}, "on_each_pair's_order": {"agree": 107, "disagree": 0, "too_close_to_tell": 29}}, "HSE06 against r²SCAN+rVV10": {"on_each_member's_sign": {"agree": 11, "disagree": 0, "too_close_to_tell": 6}, "on_each_pair's_order": {"agree": 107, "disagree": 0, "too_close_to_tell": 29}, "mean_difference": 0.0, "mean_absolute_difference_as_percent_of_the_mean_size": 0.0, "mean_absolute_difference_in_changes_between_members_as_percent_of_their_mean_size": 0.0}, "DD-RSH-CAM against r²SCAN+rVV10": {"on_each_member's_sign": {"agree": 11, "disagree": 0, "too_close_to_tell": 6}, "on_each_pair's_order": {"agree": 107, "disagree": 0, "too_close_to_tell": 29}, "mean_difference": 0.0, "mean_absolute_difference_as_percent_of_the_mean_size": 0.0, "mean_absolute_difference_in_changes_between_members_as_percent_of_their_mean_size": 0.0}}}, {"quantity": "the distance from the guest to its nearest atom at that charge, in Å", "methods_and_checks": ["It is VASP's, in the first supercell, after a search in PBEsol, and wasn't checked against measurement. Each functional relaxes from the last one's structure, and stops once it's predicted to gain under 8 meV more (16 in r²SCAN, after its first step), so distances may be a few hundredths of an Å off its own minimum, or still the last one's."], "members": [{"member": "H", "r²SCAN+rVV10": 1.86}, {"member": "B", "note": "It has no larger supercell.", "r²SCAN+rVV10": 2.09}, {"member": "C", "r²SCAN+rVV10": 2.03}, {"member": "N", "r²SCAN+rVV10": 2.03}, {"member": "O", "r²SCAN+rVV10": 1.73}, {"member": "F", "r²SCAN+rVV10": 1.88}, {"member": "Si", "r²SCAN+rVV10": 2.42}, {"member": "P", "r²SCAN+rVV10": 2.41}, {"member": "S", "r²SCAN+rVV10": 2.48}, {"member": "Cl", "r²SCAN+rVV10": 2.32}, {"member": "Ge", "note": "It has no larger supercell.", "r²SCAN+rVV10": 2.44}, {"member": "Se", "r²SCAN+rVV10": 2.57}, {"member": "Br", "r²SCAN+rVV10": 2.74}, {"member": "Sn", "note": "It has no larger supercell.", "r²SCAN+rVV10": 2.58}, {"member": "Te", "r²SCAN+rVV10": 2.71}, {"member": "I", "r²SCAN+rVV10": 2.87}, {"member": "Bi", "r²SCAN+rVV10": 2.68}]}]}